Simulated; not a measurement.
{"series": "Selective deposition: HfCl₄ [hafnium tetrachloride] on a layer of C₆H₆ [benzene] on each surface", "what_changes": "the surface", "about": "These values are gathered from the members' own records, and the series may have further members that aren't given here. A pair of members is compared in the methods that have both. The methods disagree on it if two put it in opposite orders, each by more than any stated margin, and it's otherwise too close to tell if one is within that margin. Signs are counted likewise. A percentage is null where the mean size is within the margin. Agreement between methods doesn't show that they're right.", "quantities": [{"quantity": "the whole precursor's adsorption energy on the full layer, in eV", "methods_and_checks": ["Plane-wave PAW DFT on slabs in the DFT code. Learned potentials proposed the structures, r²SCAN+rVV10 converged them, and any other method is a single point on those. Energies have no zero-point terms. Each member has the fastest of its searched reactions, by transition-state theory at 250 °C and 10 Pa, so the sort can change along the series. A product can fall back until its by-product leaves, or until a further step uses it up, which is assumed to take a second. An H atom that splits off an arriving molecule on a metal is assumed not to return. The layer is one packing in a small periodic cell, on an ideal slab, and a missing molecule repeats in every cell. A real layer has a range of gaps, and boundaries and dirt, and can spread aside to make room. A co-reactant can also change it, as by hydrolysing a silane's remaining ligands. So these numbers don't say whether a real film grows. No barrier in a layer has been checked against a measurement. Forty cases on layers were searched again, from another seed and with twice the effort. In r²SCAN+rVV10, 76 bound states moved by 0.06 eV on average (5% of the binding), and three were lower by 0.2 to 0.9 eV. 126 reactions' tops moved by 0.15 eV (13% of their mean distance from the gas's level): 12 were lower by 0.2 to 1.3 eV, and 14 higher by 0.2 to 1.0. So the fastest rate at 250 °C moved over a hundredfold on 17 of 75 faces. Both searches share their potentials and their rules for sites, and can miss the same path. These are calculated steps on ideal slabs, and no forecast of whether or where a film grows, even where the methods agree. A rule that we built on such steps called 22 of 50 published cases of selective deposition rightly (44%), where always saying “no selectivity” gets 25."], "members": [{"member": "bare Ru(0001)", "r²SCAN+rVV10": -0.58, "rev-vdW-DF2": -0.44, "optB88-vdW": -0.6}, {"member": "bare W(110)", "r²SCAN+rVV10": -0.67, "rev-vdW-DF2": -0.52, "optB88-vdW": -0.68}], "agreement": {"margin": 0.1, "all methods": {"on_each_member's_sign": {"agree": 2, "disagree": 0}, "on_each_pair's_order": {"agree": 0, "disagree": 0, "too_close_to_tell": 1}}, "rev-vdW-DF2 against r²SCAN+rVV10": {"on_each_member's_sign": {"agree": 2, "disagree": 0}, "on_each_pair's_order": {"agree": 0, "disagree": 0, "too_close_to_tell": 1}, "mean_difference": 0.145, "mean_absolute_difference_as_percent_of_the_mean_size": 23.2, "mean_absolute_difference_in_changes_between_members_as_percent_of_their_mean_size": null}, "optB88-vdW against r²SCAN+rVV10": {"on_each_member's_sign": {"agree": 2, "disagree": 0}, "on_each_pair's_order": {"agree": 0, "disagree": 0, "too_close_to_tell": 1}, "mean_difference": -0.015, "mean_absolute_difference_as_percent_of_the_mean_size": 2.4, "mean_absolute_difference_in_changes_between_members_as_percent_of_their_mean_size": null}}}, {"quantity": "the energy of the fastest reaction's top on the full layer, from the reactants, in eV", "methods_and_checks": ["Plane-wave PAW DFT on slabs in the DFT code. Learned potentials proposed the structures, r²SCAN+rVV10 converged them, and any other method is a single point on those. Energies have no zero-point terms. Each member has the fastest of its searched reactions, by transition-state theory at 250 °C and 10 Pa, so the sort can change along the series. A product can fall back until its by-product leaves, or until a further step uses it up, which is assumed to take a second. An H atom that splits off an arriving molecule on a metal is assumed not to return. The layer is one packing in a small periodic cell, on an ideal slab, and a missing molecule repeats in every cell. A real layer has a range of gaps, and boundaries and dirt, and can spread aside to make room. A co-reactant can also change it, as by hydrolysing a silane's remaining ligands. So these numbers don't say whether a real film grows. No barrier in a layer has been checked against a measurement. Forty cases on layers were searched again, from another seed and with twice the effort. In r²SCAN+rVV10, 76 bound states moved by 0.06 eV on average (5% of the binding), and three were lower by 0.2 to 0.9 eV. 126 reactions' tops moved by 0.15 eV (13% of their mean distance from the gas's level): 12 were lower by 0.2 to 1.3 eV, and 14 higher by 0.2 to 1.0. So the fastest rate at 250 °C moved over a hundredfold on 17 of 75 faces. Both searches share their potentials and their rules for sites, and can miss the same path. These are calculated steps on ideal slabs, and no forecast of whether or where a film grows, even where the methods agree. A rule that we built on such steps called 22 of 50 published cases of selective deposition rightly (44%), where always saying “no selectivity” gets 25."], "members": [{"member": "bare Ru(0001)", "note": "HfCl₄ → HfCl₃* + Cl*. Somewhere on its path inhibitors have moved across the face, with no barrier calculated for that.", "r²SCAN+rVV10": 0.06, "rev-vdW-DF2": 0.41, "optB88-vdW": 0.43}, {"member": "bare W(110)", "note": "HfCl₄ → HfCl₃* + Cl*. Its top is a constrained structure, and no saddle.", "r²SCAN+rVV10": -0.55, "rev-vdW-DF2": -0.33, "optB88-vdW": -0.42}], "agreement": {"margin": 0.1, "all methods": {"on_each_member's_sign": {"agree": 1, "disagree": 0, "too_close_to_tell": 1}, "on_each_pair's_order": {"agree": 1, "disagree": 0}}, "rev-vdW-DF2 against r²SCAN+rVV10": {"on_each_member's_sign": {"agree": 1, "disagree": 0, "too_close_to_tell": 1}, "on_each_pair's_order": {"agree": 1, "disagree": 0}, "mean_difference": 0.285, "mean_absolute_difference_as_percent_of_the_mean_size": 93.4, "mean_absolute_difference_in_changes_between_members_as_percent_of_their_mean_size": 21.3}, "optB88-vdW against r²SCAN+rVV10": {"on_each_member's_sign": {"agree": 1, "disagree": 0, "too_close_to_tell": 1}, "on_each_pair's_order": {"agree": 1, "disagree": 0}, "mean_difference": 0.25, "mean_absolute_difference_as_percent_of_the_mean_size": 82.0, "mean_absolute_difference_in_changes_between_members_as_percent_of_their_mean_size": 39.3}}}, {"quantity": "the whole precursor's adsorption energy on the layer with one molecule missing, in eV", "methods_and_checks": ["Plane-wave PAW DFT on slabs in the DFT code. Learned potentials proposed the structures, r²SCAN+rVV10 converged them, and any other method is a single point on those. Energies have no zero-point terms. Each member has the fastest of its searched reactions, by transition-state theory at 250 °C and 10 Pa, so the sort can change along the series. A product can fall back until its by-product leaves, or until a further step uses it up, which is assumed to take a second. An H atom that splits off an arriving molecule on a metal is assumed not to return. The layer is one packing in a small periodic cell, on an ideal slab, and a missing molecule repeats in every cell. A real layer has a range of gaps, and boundaries and dirt, and can spread aside to make room. A co-reactant can also change it, as by hydrolysing a silane's remaining ligands. So these numbers don't say whether a real film grows. No barrier in a layer has been checked against a measurement. Forty cases on layers were searched again, from another seed and with twice the effort. In r²SCAN+rVV10, 76 bound states moved by 0.06 eV on average (5% of the binding), and three were lower by 0.2 to 0.9 eV. 126 reactions' tops moved by 0.15 eV (13% of their mean distance from the gas's level): 12 were lower by 0.2 to 1.3 eV, and 14 higher by 0.2 to 1.0. So the fastest rate at 250 °C moved over a hundredfold on 17 of 75 faces. Both searches share their potentials and their rules for sites, and can miss the same path. These are calculated steps on ideal slabs, and no forecast of whether or where a film grows, even where the methods agree. A rule that we built on such steps called 22 of 50 published cases of selective deposition rightly (44%), where always saying “no selectivity” gets 25."], "members": [{"member": "bare Ru(0001)", "r²SCAN+rVV10": -2.8, "rev-vdW-DF2": -2.31, "optB88-vdW": -2.38}, {"member": "bare W(110)", "r²SCAN+rVV10": -2.81, "rev-vdW-DF2": -2.45, "optB88-vdW": -2.54}], "agreement": {"margin": 0.1, "all methods": {"on_each_member's_sign": {"agree": 2, "disagree": 0}, "on_each_pair's_order": {"agree": 0, "disagree": 0, "too_close_to_tell": 1}}, "rev-vdW-DF2 against r²SCAN+rVV10": {"on_each_member's_sign": {"agree": 2, "disagree": 0}, "on_each_pair's_order": {"agree": 0, "disagree": 0, "too_close_to_tell": 1}, "mean_difference": 0.425, "mean_absolute_difference_as_percent_of_the_mean_size": 15.2, "mean_absolute_difference_in_changes_between_members_as_percent_of_their_mean_size": null}, "optB88-vdW against r²SCAN+rVV10": {"on_each_member's_sign": {"agree": 2, "disagree": 0}, "on_each_pair's_order": {"agree": 0, "disagree": 0, "too_close_to_tell": 1}, "mean_difference": 0.345, "mean_absolute_difference_as_percent_of_the_mean_size": 12.3, "mean_absolute_difference_in_changes_between_members_as_percent_of_their_mean_size": null}}}]}